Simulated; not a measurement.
{"formula": "La10Ga3As3", "space_group": "P-62m", "property": "magnetic ground state among collinear orders", "method": {"name": "r²SCAN", "program": "dft", "known_error": "On metals with no moment on V to Ni or in an f shell in our tests, it told rightly whether a magnet has a net moment or is an antiferromagnet in 4 of 7, gave moments to 7 of 18 that have no magnetic order, and made weak magnets' moments several times too large. Its competing phases and elements may have used any of our builds. Put on one zero, their energies agreed within 0.13 meV per atom in nine of ten, but about one magnetic run in fifty ended in another state."}, "notes": ["The moments are spins alone, and a site's is that within a sphere whose radius is about 0.4 of its atom's shortest bond.", "A label such as La2 counts that element's sites, in the structure's order."], "caution": "Some of these results are doubtful; see the notes after them.", "structure": {"cell": {"a": 9.058, "c": 6.8}, "sites": [["La", "3f", 0.2531, 0, 0], ["La", "3g", 0.7531, 0, 0.5], ["La", "4h", "1/3", "2/3", 0.2666], ["Ga", "3f", 0.6087, 0, 0], ["As", "3g", 0.3831, 0, 0.5]], "relaxed_in": "r²SCAN", "starting_structure": "a guess, made by putting other elements into a known structure and scaling its cell"}, "values": {"magnetic_order": "ferromagnetic", "kind_of_order_is_decided_in_this_method": false, "net_moment_μB_per_formula_unit": 0.75, "magnetisation_T": 0.018, "site_moments_μB": {"La2": 0.05}, "spin_polarisation_at_fermi_level_percent": -11, "list_of_orders": [{"order": "parallel spins", "energy_meV_per_magnetic_atom": 0}, {"order": "no moments", "energy_meV_per_magnetic_atom": 3.4}]}, "ground_state": {"method": "r²SCAN", "program": "dft", "energy_above_hull_meV_per_atom": 86}, "notes_on_the_results": {"notes": ["By their coarse meshes of k-points, the list's energies can be several meV off.", "The polarisation is averaged over about 0.1 eV, and is negative since it favours the minority spin.", "The magnetic order is undecided, since the lowest states are too close to rank with confidence. One of them has no moments, and the values are for another. DFT often gives a metal weak moments that the real one lacks, so this one's may not be real.", "This is the lowest state found from seven collinear starts. The list's distances and energies, per magnetic atom, are from rougher runs with fewer k-points, on the structure relaxed from parallel spins. With the full k-points, and relaxed only where that promised a gain, the best other state lies 3.1 meV per magnetic atom higher. Most of the moment lies outside the spheres of the atoms that count as magnetic, so these energies aren't couplings between those atoms' spins. The atoms that count as magnetic here are 3/10 of the La."]}}